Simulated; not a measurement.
{"material": "Pa-3 MgTe₂(110) on Pnma YAlO₃(100)", "family": "junctions of semiconductors and insulators", "design": {"substrate": "YAlO3", "film": "MgTe2", "fit": 1}, "method": "One abrupt interface between two stoichiometric slabs in vacuum, at 0 K, with the film strained to the substrate. Indices are on the axes of each space group's standard setting. Each crystal was relaxed beforehand in r²SCAN+rVV10 in VASP. The learned potential PET-MAD ranked its faces and endings, and with D3 chose the arrangement, and but for magnetic metals and some other magnets set the film's thinning and inner displacements and each slab's far face, which DFT holds as they are. r²SCAN+rVV10 in our DFT code (PAW, 480 eV, dipole correction) relaxed up to 6 Å on each side of the interface, and the same atoms of each slab alone, for up to three pairs of endings. The values are those of the pair with the highest work of separation less the cost of its two cuts, which is the potential's less what the bare slabs gain in DFT. Band edges are those of the unstrained bulk crystals in HSE06, plus any spin–orbit shift from r²SCAN in VASP, lined up by the atoms' potentials in each slab's middle, and followed to the interface along any field there.", "check_against_measurements": {"summary": "The valence offsets were compared with published measurements on 103 pairs, whatever face was measured, and the conduction offsets on 40, many of them derived from measured gaps. They were 0.91 and 0.93 eV off (root mean square). Half of the valence offsets were within 0.38 eV, but 19 missed by over 1 eV, and the worst by 3.9 eV. Sorted afterwards, those with a face that is said to be made neutral by a partly filled plane, or with a warning of a field, did no better than predicting no change, and those with a gap of over 6 eV were about 1.2 eV off. The work and the dipole are unchecked. About a fifth of the library was added after this comparison: most of its magnets, ordered alloys and semimetals, every crystal of over 24 atoms, and those with Pr, Nd or a noble gas.", "properties": {"valence offset": {"bar": "missed, with a mean error in a change of 0.92 eV, against a bar of 0.35 and 1.76 for predicting no change", "least_change_taken_as_resolved": "0.95 eV"}, "conduction offset": {"bar": "missed, with a mean error in a change of 0.70 eV, against a bar of 0.35 and 1.42 for predicting no change", "least_change_taken_as_resolved": "0.95 eV"}}}, "warnings": ["Nothing tests how far the two crystals would react in time, or whether this interface could be grown. Other faces, endings or oxygen contents can give very different values."], "caution": "Some of these results are doubtful; see the notes after them.", "substrate": {"formula": "YAlO3", "space_group": "Pnma", "lattice_lengths_A": [5.308, 7.359, 5.168], "face": "(100)", "cells_in_the_ending": 1, "outer_planes_before_relaxing": "O₂, YAl₂O at 1.0 Å, YO at 1.3 Å, O₂ at 2.2 Å", "on_the_relaxed_bare_face": "each element's outermost atom lies at a depth of 0.0 Å for O, 0.6 Å for Y and 1.0 Å for Al", "hse06_gap_eV": 7.36, "r2scan_rvv10_gap_without_spin_orbit_coupling_eV": 6.24, "spin_orbit_coupling_included": true, "bare_ionisation_energy_eV": 7.94, "bare_electron_affinity_eV": 0.59}, "film": {"formula": "MgTe2", "space_group": "Pa-3", "lattice_lengths_A": [7.043, 7.043, 7.043], "face": "(110)", "cells_in_the_ending": 1, "outer_planes_before_relaxing": "Te, Mg₂Te₂ at 1.1 Å, Te₂ at 2.4 Å (the cut goes through a plane of Te₂, and leaves it partly filled, with Te)", "on_the_relaxed_bare_face": "each element's outermost atom lies at a depth of 0.0 Å for Te and 1.5 Å for Mg", "note": "The lattice lengths are the unstrained crystal's, and the bare levels the strained film's.", "hse06_gap_eV": 1.74, "r2scan_rvv10_gap_without_spin_orbit_coupling_eV": 1.33, "spin_orbit_coupling_included": true, "bare_ionisation_energy_eV": 5.55, "bare_electron_affinity_eV": 3.8}, "fit": "1 cell of MgTe₂(110) on 2 of YAlO₃(100), with [001] along [010], in 76.1 Å² and 194 atoms; the film is strained by +4.5% and +3.8% in the plane and −2.3% along its normal", "values": {"valence_offset_eV": 3.84, "conduction_offset_eV": -1.77, "work_of_separation_J_per_m2": 1.11, "shortest_distance_across_A": 2.06, "interface_dipole_eV": 1.44, "alignment": "straddling (type I), with the lower conduction edge in MgTe₂ and the higher valence edge in MgTe₂"}, "standard_errors": {}, "definitions": {"valence_offset_eV": "The film's valence edge less the substrate's.", "conduction_offset_eV": "The film's conduction edge less the substrate's.", "work_of_separation_J_per_m2": "The energy to part the interface into two relaxed slabs, with the film still strained.", "shortest_distance_across_A": "The shortest distance between an atom of the substrate and one of the film.", "interface_dipole_eV": "How far joining raises the film's levels against the substrate's, from where a common vacuum level puts them."}, "search": ["the learned potential PET-MAD, with D3's dispersion, relaxed 32 placings, and has a work of separation of 1.14 J/m² for this one", "YAlO₃ ends, before relaxing and in one cell of its face, in O₂, YAl₂O at 1.0 Å, YO at 1.3 Å, O₂ at 2.2 Å", "MgTe₂ ends, before relaxing and in one cell of its face, in Te, Mg₂Te₂ at 1.1 Å, Te₂ at 2.4 Å (the cut goes through a plane of Te₂, and leaves it partly filled, with Te)"], "other_endings": [], "bonding": "shortest distance across 2.06 Å (Mg–O, the film's atom first); contacts within 1.17 times their covalent radii and 0.7 Å of both atoms' shortest: Mg–O 7.9 per nm² at 2.06–2.26 Å, Te–Y 5.3 per nm² at 3.11–3.35 Å", "structure": {"cell_A": [[0.0, 7.359, 0.0], [-10.336, 0.0, 0.0], [0.0, 0.0, 53.76]], "symbols": "O O Y O Al Al O Y O O O O Y O Al Al O Y O O O O Y O Al Al O Y O O O O Y O Al Al O Y O O O O Y O Al Al O Y O O O O Y O Al Al O Y O O O O Y O Al Al O Y O O O O Y O Al Al O Y O O O O Y O Al Al O Y O O O O Y O Al Al O Y O O O O Y O Al Al O Y O O O O Y O Al Al O Y O O O O Y O Al Al O Y O O O O Y O Al Al O Y O O Te Mg Mg Te Te Te Te Mg Mg Te Te Te Te Mg Mg Te Te Te Te Mg Mg Te Te Te Te Mg Mg Te Te Te Te Mg Mg Te Te Te Te Mg Mg Te Te Te Te Mg Mg Te Te Te Te Mg Mg Te Te Te", "substrate_atoms": 140, "positions_from_the_learned_potential_A": [[-1.65, 3.56, 6.78], [-1.65, 0.12, 6.78], [-2.44, 5.52, 7.44], [-4.74, 1.84, 7.51], [-5.29, 0.09, 7.79], [-5.29, 3.59, 7.79], [-0.22, 5.52, 7.71], [-2.55, 1.84, 7.86], [-3.67, 3.98, 8.74], [-3.67, 7.06, 8.74], [-1.04, 3.37, 9.34], [-1.04, 0.31, 9.34], [-5.05, 5.52, 10.05], [-3.02, 1.84, 10.23], [-2.59, 0.02, 10.34], [-2.59, 3.66, 10.34], [-2.16, 5.52, 10.43], [-0.05, 1.84, 10.67], [-4.09, 4.01, 11.47], [-4.09, 7.03, 11.47], [-1.52, 3.36, 11.92], [-1.52, 0.32, 11.92], [-2.64, 5.52, 12.75], [-4.74, 1.84, 12.91], [-5.17, 0.0, 13.02], [-5.17, 3.68, 13.02], [-0.43, 5.52, 13.13], [-2.52, 1.84, 13.3], [-3.65, 4.0, 14.12], [-3.65, 7.04, 14.12], [-1.07, 3.36, 14.58], [-1.07, 0.32, 14.58], [-5.11, 5.52, 15.4], [-3.01, 1.84, 15.57], [-2.58, 0.0, 15.68], [-2.58, 3.68, 15.68], [-2.15, 5.52, 15.79], [-0.06, 1.84, 15.95], [-4.1, 4.0, 16.77], [-4.1, 7.04, 16.77], [-1.52, 3.36, 17.23], [-1.52, 0.32, 17.23], [-2.64, 5.52, 18.05], [-4.74, 1.84, 18.22], [-5.17, 0.0, 18.33], [-5.17, 3.68, 18.33], [-0.43, 5.52, 18.44], [-2.52, 1.84, 18.61], [-3.64, 4.01, 19.43], [-3.63, 7.03, 19.42], [-1.07, 3.36, 19.93], [-1.06, 0.32, 19.94], [-5.1, 5.51, 20.64], [-3.01, 1.84, 20.89], [-2.59, 0.01, 21.01], [-2.6, 3.67, 21.03], [-2.13, 5.52, 21.15], [-0.09, 1.85, 21.32], [-4.17, 4.0, 22.03], [-4.14, 7.04, 22.0], [-1.56, 3.36, 22.73], [-1.54, 0.34, 22.74], [-2.58, 5.52, 23.38], [-4.81, 1.83, 23.59], [-5.07, 7.3, 23.52], [-5.11, 3.73, 23.61], [-0.47, 5.56, 23.99], [-2.72, 1.86, 24.31], [-3.64, 3.99, 24.64], [-3.65, 7.04, 24.62], [-6.82, 3.56, 6.78], [-6.82, 0.12, 6.78], [-7.61, 5.52, 7.44], [-9.91, 1.84, 7.51], [-0.12, 0.09, 7.79], [-0.12, 3.59, 7.79], [-5.38, 5.52, 7.71], [-7.72, 1.84, 7.86], [-8.83, 3.98, 8.74], [-8.83, 7.06, 8.74], [-6.21, 3.37, 9.34], [-6.2, 0.31, 9.34], [-10.22, 5.52, 10.05], [-8.18, 1.84, 10.23], [-7.76, 0.02, 10.34], [-7.76, 3.66, 10.34], [-7.33, 5.52, 10.43], [-5.22, 1.84, 10.67], [-9.26, 4.01, 11.47], [-9.26, 7.03, 11.47], [-6.69, 3.36, 11.92], [-6.69, 0.32, 11.92], [-7.81, 5.52, 12.75], [-9.91, 1.84, 12.91], [0.0, 0.0, 13.02], [0.0, 3.68, 13.02], [-5.6, 5.52, 13.13], [-7.69, 1.84, 13.3], [-8.82, 4.0, 14.12], [-8.82, 7.04, 14.12], [-6.23, 3.36, 14.58], [-6.23, 0.32, 14.58], [-10.28, 5.52, 15.4], [-8.18, 1.84, 15.57], [-7.75, 0.0, 15.68], [-7.75, 3.68, 15.68], [-7.32, 5.52, 15.79], [-5.23, 1.84, 15.95], [-9.27, 4.0, 16.77], [-9.27, 7.04, 16.77], [-6.69, 3.36, 17.23], [-6.69, 0.32, 17.23], [-7.81, 5.52, 18.05], [-9.91, 1.84, 18.22], [0.0, 0.0, 18.33], [0.0, 3.68, 18.33], [-5.6, 5.52, 18.44], [-7.69, 1.84, 18.61], [-8.81, 4.01, 19.43], [-8.8, 7.03, 19.42], [-6.24, 3.36, 19.93], [-6.23, 0.32, 19.93], [-10.27, 5.52, 20.64], [-8.18, 1.84, 20.88], [-7.76, 0.01, 21.02], [-7.77, 3.67, 21.02], [-7.3, 5.52, 21.13], [-5.26, 1.86, 21.31], [-9.34, 4.01, 22.04], [-9.31, 7.02, 22.01], [-6.73, 3.36, 22.72], [-6.72, 0.34, 22.71], [-7.75, 5.49, 23.37], [-9.93, 1.82, 23.58], [-10.21, 7.3, 23.56], [-10.28, 3.73, 23.62], [-5.61, 5.56, 23.93], [-7.85, 1.88, 24.32], [-8.82, 4.0, 24.66], [-8.74, 6.98, 24.63], [-5.49, 3.71, 46.98], [-0.03, 6.04, 45.31], [-5.37, 6.13, 45.46], [-9.47, 1.51, 45.8], [-1.21, 3.4, 45.87], [-5.3, 1.81, 44.92], [-7.81, 5.28, 44.45], [-2.75, 2.55, 43.5], [-7.96, 2.33, 43.42], [-3.85, 5.32, 43.26], [-1.71, 7.09, 43.36], [-7.96, 6.96, 42.2], [-0.21, 3.28, 42.11], [-5.37, 6.18, 40.96], [-0.2, 6.18, 40.96], [-4.25, 1.66, 40.96], [-6.48, 3.34, 40.96], [-0.19, 1.69, 39.84], [-2.78, 5.37, 39.65], [-7.95, 2.51, 38.53], [-2.78, 2.5, 38.53], [-9.07, 5.35, 38.53], [-6.84, 7.02, 38.53], [-2.79, 6.99, 37.41], [-5.37, 3.31, 37.21], [-0.2, 6.18, 36.09], [-5.37, 6.18, 36.1], [-9.42, 1.66, 36.09], [-1.32, 3.34, 36.1], [-5.36, 1.69, 34.97], [-7.95, 5.37, 34.79], [-2.78, 2.51, 33.66], [-7.95, 2.5, 33.66], [-3.9, 5.35, 33.67], [-1.67, 7.02, 33.66], [-7.96, 6.99, 32.54], [-0.2, 3.31, 32.35], [-5.37, 6.18, 31.23], [-0.2, 6.18, 31.23], [-4.25, 1.66, 31.23], [-6.48, 3.34, 31.23], [-0.14, 1.65, 30.14], [-2.78, 5.33, 29.99], [-7.93, 2.5, 28.87], [-2.63, 2.64, 29.05], [-9.02, 5.29, 28.8], [-6.75, 7.01, 28.64], [-2.48, 6.45, 27.51], [-6.31, 3.51, 26.59], [-9.59, 5.5, 25.89], [-4.46, 5.49, 25.81], [-9.61, 1.26, 26.91], [-1.09, 3.28, 26.56], [-4.38, 1.47, 27.2]], "relaxed_positions_A": [[-1.65, 3.56, 6.78], [-1.65, 0.12, 6.78], [-2.44, 5.52, 7.44], [-4.74, 1.84, 7.51], [-5.29, 0.09, 7.79], [-5.29, 3.59, 7.79], [-0.22, 5.52, 7.71], [-2.55, 1.84, 7.86], [-3.67, 3.98, 8.74], [-3.67, 7.06, 8.74], [-1.04, 3.37, 9.34], [-1.04, 0.31, 9.34], [-5.05, 5.52, 10.05], [-3.02, 1.84, 10.23], [-2.59, 0.02, 10.34], [-2.59, 3.66, 10.34], [-2.16, 5.52, 10.43], [-0.05, 1.84, 10.67], [-4.09, 4.01, 11.47], [-4.09, 7.03, 11.47], [-1.52, 3.36, 11.92], [-1.52, 0.32, 11.92], [-2.64, 5.52, 12.75], [-4.74, 1.84, 12.91], [-5.17, 0.0, 13.02], [-5.17, 3.68, 13.02], [-0.43, 5.52, 13.13], [-2.52, 1.84, 13.3], [-3.65, 4.0, 14.12], [-3.65, 7.04, 14.12], [-1.07, 3.36, 14.58], [-1.07, 0.32, 14.58], [-5.11, 5.52, 15.4], [-3.01, 1.84, 15.57], [-2.58, 0.0, 15.68], [-2.58, 3.68, 15.68], [-2.15, 5.52, 15.79], [-0.06, 1.84, 15.95], [-4.1, 4.0, 16.77], [-4.1, 7.04, 16.77], [-1.52, 3.36, 17.23], [-1.52, 0.32, 17.23], [-2.64, 5.52, 18.05], [-4.74, 1.84, 18.22], [-5.17, 0.0, 18.33], [-5.17, 3.68, 18.33], [-0.43, 5.52, 18.44], [-2.52, 1.84, 18.61], [-3.64, 4.0, 19.42], [-3.63, 7.04, 19.41], [-1.06, 3.36, 19.93], [-1.06, 0.32, 19.93], [-5.1, 5.51, 20.65], [-3.01, 1.84, 20.88], [-2.58, 0.02, 21.02], [-2.59, 3.67, 21.03], [-2.13, 5.52, 21.13], [-0.09, 1.85, 21.33], [-4.16, 4.0, 22.03], [-4.13, 7.03, 22.0], [-1.54, 3.36, 22.72], [-1.52, 0.34, 22.72], [-2.56, 5.51, 23.38], [-4.8, 1.83, 23.6], [-5.05, 7.3, 23.51], [-5.11, 3.73, 23.59], [-0.44, 5.57, 23.96], [-2.72, 1.85, 24.37], [-3.65, 4.0, 24.63], [-3.64, 7.03, 24.62], [-6.82, 3.56, 6.78], [-6.82, 0.12, 6.78], [-7.61, 5.52, 7.44], [-9.91, 1.84, 7.51], [-0.12, 0.09, 7.79], [-0.12, 3.59, 7.79], [-5.38, 5.52, 7.71], [-7.72, 1.84, 7.86], [-8.83, 3.98, 8.74], [-8.83, 7.06, 8.74], [-6.21, 3.37, 9.34], [-6.2, 0.31, 9.34], [-10.22, 5.52, 10.05], [-8.18, 1.84, 10.23], [-7.76, 0.02, 10.34], [-7.76, 3.66, 10.34], [-7.33, 5.52, 10.43], [-5.22, 1.84, 10.67], [-9.26, 4.01, 11.47], [-9.26, 7.03, 11.47], [-6.69, 3.36, 11.92], [-6.69, 0.32, 11.92], [-7.81, 5.52, 12.75], [-9.91, 1.84, 12.91], [0.0, 0.0, 13.02], [0.0, 3.68, 13.02], [-5.6, 5.52, 13.13], [-7.69, 1.84, 13.3], [-8.82, 4.0, 14.12], [-8.82, 7.04, 14.12], [-6.23, 3.36, 14.58], [-6.23, 0.32, 14.58], [-10.28, 5.52, 15.4], [-8.18, 1.84, 15.57], [-7.75, 0.0, 15.68], [-7.75, 3.68, 15.68], [-7.32, 5.52, 15.79], [-5.23, 1.84, 15.95], [-9.27, 4.0, 16.77], [-9.27, 7.04, 16.77], [-6.69, 3.36, 17.23], [-6.69, 0.32, 17.23], [-7.81, 5.52, 18.05], [-9.91, 1.84, 18.22], [0.0, 0.0, 18.33], [0.0, 3.68, 18.33], [-5.6, 5.52, 18.44], [-7.69, 1.84, 18.61], [-8.81, 4.0, 19.42], [-8.8, 7.04, 19.42], [-6.23, 3.36, 19.92], [-6.23, 0.33, 19.92], [-10.27, 5.52, 20.65], [-8.18, 1.84, 20.87], [-7.75, 0.02, 21.02], [-7.76, 3.66, 21.01], [-7.3, 5.52, 21.1], [-5.26, 1.85, 21.32], [-9.32, 4.01, 22.03], [-9.29, 7.02, 22.02], [-6.72, 3.36, 22.69], [-6.69, 0.33, 22.68], [-7.74, 5.49, 23.35], [-9.9, 1.83, 23.55], [-10.19, 7.31, 23.57], [-10.26, 3.73, 23.61], [-5.62, 5.56, 23.93], [-7.84, 1.87, 24.35], [-8.81, 4.0, 24.65], [-8.71, 6.98, 24.64], [-5.57, 3.65, 47.02], [-0.1, 5.99, 45.35], [-5.45, 6.08, 45.51], [-9.54, 1.46, 45.84], [-1.29, 3.34, 45.91], [-5.38, 1.76, 44.96], [-7.89, 5.23, 44.49], [-2.83, 2.49, 43.54], [-8.04, 2.28, 43.47], [-3.93, 5.27, 43.3], [-1.79, 7.04, 43.41], [-8.04, 6.9, 42.24], [-0.28, 3.23, 42.16], [-5.45, 6.13, 41.0], [-0.28, 6.13, 41.01], [-4.32, 1.61, 41.0], [-6.56, 3.29, 41.01], [-0.27, 1.64, 39.88], [-2.86, 5.32, 39.69], [-8.03, 2.46, 38.57], [-2.86, 2.45, 38.57], [-9.15, 5.3, 38.57], [-6.91, 6.96, 38.57], [-2.87, 6.94, 37.45], [-5.45, 3.26, 37.26], [-0.28, 6.13, 36.14], [-5.45, 6.13, 36.14], [-9.49, 1.61, 36.14], [-1.39, 3.29, 36.14], [-5.44, 1.64, 35.02], [-8.03, 5.32, 34.83], [-2.86, 2.46, 33.71], [-8.03, 2.45, 33.7], [-3.98, 5.3, 33.71], [-1.75, 6.96, 33.7], [-8.03, 6.94, 32.59], [-0.28, 3.26, 32.39], [-5.45, 6.13, 31.27], [-0.28, 6.13, 31.28], [-4.32, 1.61, 31.27], [-6.56, 3.29, 31.28], [-0.21, 1.62, 30.16], [-2.88, 5.29, 30.07], [-8.01, 2.43, 28.88], [-2.67, 2.63, 29.11], [-9.1, 5.3, 28.8], [-6.82, 6.98, 28.65], [-2.53, 6.41, 27.59], [-6.34, 3.49, 26.62], [-9.56, 5.48, 25.86], [-4.48, 5.48, 25.79], [-9.82, 1.25, 26.82], [-1.16, 3.4, 26.57], [-4.41, 1.44, 27.23]], "largest_force_eV_per_A": 0.081}, "notes_on_the_results": {"warnings": ["MgTe₂'s bare levels, and so the dipole, are those of its partly filled plane, and may be far from a real surface's. So may the line-up, where the crystals hardly bond.", "The joined cell has rearranged, moving an atom of Te in MgTe₂ by 2.2 Å, and another search could end elsewhere."]}, "run_times": ["structure search with the learned potential PET-MAD and D3 (194 atoms): 336 s on 16 vCPUs (Intel Xeon).", "r²SCAN+rVV10 potentials and edges of a bulk crystal in our DFT code, 2 runs (12 to 20 atoms): 6 to 11 s each on 16 vCPUs (AMD EPYC).", "HSE06 band edges of a bulk crystal in our DFT code, 2 runs (12 to 20 atoms): 8 to 18 s each on 16 vCPUs (AMD EPYC).", "r²SCAN+rVV10 relaxation of a slab in our DFT code, 3 runs (54 to 194 atoms): 63 to 2,776 s each on 16 vCPUs (Intel Xeon).", "r²SCAN+rVV10 single point of a slab in our DFT code, 3 runs (54 to 194 atoms): 35 to 328 s each on 16 vCPUs (Intel Xeon)."]}